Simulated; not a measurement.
{"formula": "Nb(AsF6)F4", "space_group": "P-1", "property": "Bader charges", "method": {"name": "r²SCAN+rVV10, with Bader's analysis of the density", "program": "our DFT code", "known_error": "In our tests on over 100 crystals, our DFT code's and VASP's mean charges of an element differed by 0.01 e in the median, and by about 0.3 e at most, in perchlorates, where our DFT code's match a calculation with all the electrons."}, "notes": ["Sites are numbered by element in the order of the structure's list, and are given only where an element's atoms differ by 0.05 e or more.", "A Bader charge is not an oxidation state: in a salt it's usually smaller, and in an alloy it also counts how the atoms share the space.", "Our own script averages the atoms' charges, and gives any maximum of the density on a bond between two like atoms of a non-metal or metalloid to those atoms.", "The remaining notes are on the crystal's structure and ground state.", "The gap of a halide in r²SCAN+rVV10 is typically 25 to 35% too narrow, by our tests."], "values": {"mean_charges_e": {"Nb": 3.11, "As": 3.26, "F": -0.64}, "charges_of_unlike_sites_e": {"F1": -0.56, "F2": -0.58, "F3": -0.59, "F4": -0.71, "F5": -0.65, "F6": -0.68, "F7": -0.71, "F8": -0.68, "F9": -0.65, "F10": -0.57}, "mean_basin_volumes_Å3": {"Nb": 9.0, "As": 5.1, "F": 14.4}}, "structure": {"cell": {"a": 5.574, "b": 6.812, "c": 9.284, "alpha": 87.6, "beta": 73.17, "gamma": 78.76}, "sites": [["Nb", "2i", 0.1662, 0.3666, 0.2299], ["As", "2i", 0.4613, 0.2559, 0.6932], ["F", "2i", 0.0032, 0.2207, 0.1438], ["F", "2i", 0.0928, 0.2772, 0.4245], ["F", "2i", 0.1572, 0.5947, 0.1172], ["F", "2i", 0.2152, 0.4603, 0.66], ["F", "2i", 0.254, 0.0969, 0.7242], ["F", "2i", 0.2892, 0.9127, 0.2762], ["F", "2i", 0.3395, 0.5517, 0.3424], ["F", "2i", 0.3591, 0.3395, 0.8769], ["F", "2i", 0.4381, 0.7848, 0.4959], ["F", "2i", 0.494, 0.2409, 0.1458]], "relaxed_in": "r²SCAN+rVV10", "starting_structure": "a guess, made by putting other elements into another crystal's structure, and relaxing or resizing it with learned potentials"}, "ground_state": {"method": "r²SCAN+rVV10", "program": "our DFT code", "energy_above_hull_meV_per_atom": 0, "magnetic_order": "none"}, "notes_on_the_results": {"notes": ["The basins leave out 4% of the cell, where the density is under 0.001 electrons per bohr³."]}, "run_times": {"this_property": ["Our DFT code, r²SCAN+rVV10 single point with Bader charges (24 atoms, 140 k-points): 23 s on 16 vCPUs (AMD EPYC)."]}}